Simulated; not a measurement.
{"series": "Adsorption of the β-diketones on bare monoclinic HfO₂(-111)", "what_changes": "the end groups", "about": "These values are gathered from the members' own records, and the series may have further members that aren't given here. A pair of members is compared in the methods that have both. The methods disagree on it if two put it in opposite orders, each by more than any stated margin, and it's otherwise too close to tell if one is within that margin. Signs are counted likewise. A percentage is null where the mean size is within the margin. Agreement between methods doesn't show that they're right.", "quantities": [{"quantity": "adsorption energy, in eV", "methods_and_checks": ["Plane-wave PAW DFT, with one adsorbate in a periodic slab's cell. A learned potential proposed the poses, r²SCAN+rVV10 relaxed the best, and the other functionals took its lowest structure, which they relaxed again on metals and left as it was elsewhere, so another form may be lower in them. Each value is for the lowest structure found in which the adsorbate stays whole, counted from the clean slab and the free adsorbate, and is negative for binding. A member that reacted in every start, or in effect in its lowest structure, is missing. Reactions weren't searched for and no barrier was calculated, so a member with no remark on a lower product may be only metastable too. Members can also differ in their cell, as each one's coverage shows, and unlike surfaces in their slab's thickness and in how fully they're ended."], "members": [{"member": "Hacac", "note": "0.8 per nm²; O bonded to the surface's Hf at 2.23 Å; the search also met a lower product of a reaction, at -2.88 eV in r²SCAN+rVV10", "r²SCAN+rVV10": -2.18, "rev-vdW-DF2": -1.72, "RPBE-D3": -1.23, "HSE06-D3": -2.23, "ωB97M-V": -2.46}, {"member": "Htfac", "note": "0.8 per nm²; O bonded to the surface's Hf at 2.04 Å; the search also met a lower product of a reaction, at -3.08 eV in r²SCAN+rVV10; its class is unchecked against measurements", "r²SCAN+rVV10": -2.27, "rev-vdW-DF2": -1.77, "RPBE-D3": -1.33, "HSE06-D3": -2.3, "ωB97M-V": -2.51}, {"member": "Hhfac", "note": "0.8 per nm²; O bonded to the surface's Hf at 2.09 Å; the search also met a lower product of a reaction, at -2.99 eV in r²SCAN+rVV10; its class is unchecked against measurements", "r²SCAN+rVV10": -2.56, "rev-vdW-DF2": -1.95, "RPBE-D3": -1.42, "HSE06-D3": -2.48, "ωB97M-V": -2.8}], "agreement": {"margin": 0.05, "all methods": {"on_each_member's_sign": {"agree": 3, "disagree": 0}, "on_each_pair's_order": {"agree": 2, "disagree": 0, "too_close_to_tell": 1}}, "rev-vdW-DF2 against r²SCAN+rVV10": {"on_each_member's_sign": {"agree": 3, "disagree": 0}, "on_each_pair's_order": {"agree": 2, "disagree": 0, "too_close_to_tell": 1}, "mean_difference": 0.523, "mean_absolute_difference_as_percent_of_the_mean_size": 22.4, "mean_absolute_difference_in_changes_between_members_as_percent_of_their_mean_size": 39.5}, "RPBE-D3 against r²SCAN+rVV10": {"on_each_member's_sign": {"agree": 3, "disagree": 0}, "on_each_pair's_order": {"agree": 3, "disagree": 0}, "mean_difference": 1.01, "mean_absolute_difference_as_percent_of_the_mean_size": 43.2, "mean_absolute_difference_in_changes_between_members_as_percent_of_their_mean_size": 52.6}, "HSE06-D3 against r²SCAN+rVV10": {"on_each_member's_sign": {"agree": 3, "disagree": 0}, "on_each_pair's_order": {"agree": 3, "disagree": 0}, "mean_difference": 0.0, "mean_absolute_difference_as_percent_of_the_mean_size": 2.3, "mean_absolute_difference_in_changes_between_members_as_percent_of_their_mean_size": 34.2}, "ωB97M-V against r²SCAN+rVV10": {"on_each_member's_sign": {"agree": 3, "disagree": 0}, "on_each_pair's_order": {"agree": 2, "disagree": 0, "too_close_to_tell": 1}, "mean_difference": -0.253, "mean_absolute_difference_as_percent_of_the_mean_size": 10.8, "mean_absolute_difference_in_changes_between_members_as_percent_of_their_mean_size": 10.5}}}]}